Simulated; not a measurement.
{"formula": "Zr6Ni16Ga7", "space_group": "Fm-3m", "property": "plasma frequency and Fermi velocity", "method": {"name": "r²SCAN", "program": "The DFT code and BoltzTraP2 26.3.1", "known_error": "In our tests on 28 metals, its plasma frequencies missed the measured ones by 13% in the median and were mostly too high, most of all in the magnets Fe and FeSn, at 1.7 and 2.6 times the measured."}, "notes": ["BoltzTraP2 interpolated the bands from 2456 irreducible k-points. The sums over the Fermi surface are at 300 K, without spin–orbit coupling. The plasma frequency is Drude's, unscreened. All electrons are taken to have one mean free path λ, which isn't calculated. Correlations that make electrons heavier are left out."], "structure": {"cell": {"a": 11.601}, "sites": [["Zr", "24e", 0.291, 0, 0], ["Ni", "32f", 0.1206, 0.1206, 0.1206], ["Ni", "32f", 0.3306, 0.3306, 0.3306], ["Ga", "4a", 0, 0, 0], ["Ga", "24d", 0, 0.25, 0.25]], "relaxed_in": "r²SCAN", "starting_structure": "a guess, made by putting other elements into another crystal's structure, and relaxing or resizing it with learned potentials"}, "values": {"plasma_frequency_eV": 2.52, "rms_fermi_velocity_1e5_m_per_s": 2.0, "resistivity_times_mean_free_path_1e-16_ohm_m2": 16.8}, "ground_state": {"method": "r²SCAN", "program": "dft", "energy_above_hull_meV_per_atom": 0, "magnetic_order": "none"}, "notes_on_the_results": {"notes": ["On their own k-mesh, these sums have 0.81 states per eV and atom at the Fermi level."]}, "run_times": {"this_property": ["r²SCAN single point with band energies, 19 runs (29 atoms, 5×5×5 k-mesh): from 15 s (bands at 29 k-points) to 7.0 min (bands at 320 k-points) on 16 vCPUs (Intel Xeon), summing to 39 min.", "BoltzTraP2, band interpolation and Boltzmann transport, 7 runs (29 atoms, 13 bands): from 3 s (29 irreducible k-points) to 1.7 min (2,456 irreducible k-points) on 4 vCPUs (AMD EPYC), summing to 2.5 min.", "Together these used 11 vCPU-hours."]}}